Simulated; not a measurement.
{"film": "amorphous In–Ga oxide (In:Ga = 1:2)", "defect": "one Cl in place of an O", "method": "Plane-wave PAW DFT in our DFT code, at the one k-point (¼, ¼, ¼) and at the film's own fixed lattice. r²SCAN found the structures, with the middle of a smooth cutoff at 330 eV in the searches and then at 540 eV. HSE06, DD-PBE0 and HISS are single points at those structures, at 510 eV. DD-PBE0 has 1/ε∞ = 0.284 of exact exchange, by the film's calculated ε∞, and HISS is a double range-separated hybrid. An even number of electrons was relaxed without spin, and then tested for a lower magnetic state in r²SCAN, but not in the hybrids. \"HSE06, relaxed\" is no single point, but has each structure converged again in HSE06. At each charge DFT relaxed starting structures about the site. Where a first round of those gave a form of the wanted sort, with an even number of electrons, a learned potential proposed more. The lowest form of that sort was taken, which needn't be the lowest in the cell. Where hops were searched, it then settled, step by step, into any lower minimum that it reaches with its charge kept, either over less than 0.2 eV or, if that minimum is no hop away, by a way no higher than its lowest hop. The film wasn't annealed about it. At +1 it's the ion Cl⁻ at the chosen O's site, or within 2.5 Å of it. At −1, r²SCAN searched for a form that traps two further electrons on metals, of which one lies within 4.2 Å of that site or of the ion. Where there is none, or the level (+1/−1) lies over the conduction edge, it's a shallow donor as far as this search shows, and any such trap is at most metastable. Its starts had the ion at or beside its site, so that form and level are for an ion that has had no time to diffuse away. Parting into a neutral vacancy and a distant ion is often lower, and is estimated apart, where both were calculated. That adds the vacancy's formation energy to that of the added ion that is its cell's lowest in r²SCAN, with no interaction or barrier. Charge 0 wasn't searched, since all three traps of one electron that we tested gave it to the band in a larger cell. A hop moves the defect by over 1.5 Å, or changes which anions are bonded to each other. It keeps its charge all the way, and in r²SCAN has a barrier back of at least 0.15 eV. Ways on which the charge leaves for a band weren't aimed at, and don't count. A move of under 2.5 Å counts only if the ion both loses a metal and gains one. Changing places with an O was hardly searched. A hop may only cross the void that it's in, and leaving that can take several times as much, so the lowest doesn't show how mobile it is. Its hops were aimed at places between the film's atoms. Most leave its own site vacant, though an O may move in. Those by way of a second vacancy, which may be far lower, weren't searched. A hop's barrier is r²SCAN's highest saddle over the start, with no zero-point energy or correction for images. Where it has several, those within 0.1 eV of that one were tested too, and some lower ones, as where its prefactor is large. Its rate adds the waiting time over any of them that lengthens the wait by a quarter or more in some method. An untested one may still be the slowest. A rate is along that one way, and counts no time in any minimum but the start. A hop's end may fall further. A single hop may be undone, so these aren't the activation energies of diffusion. Rates are from harmonic transition-state theory with quantum modes and no thermal expansion, times Skodje and Truhlar's tunnelling factor for a parabolic barrier. A prefactor is one saddle's rate divided by exp(−barrier/kT), so it includes the zero-point energy, which the barrier leaves out. Every method's rate has r²SCAN's prefactor, in which any other mode within 15 cm⁻¹ of zero counts as 15. A hop is a site's lowest of its sort in r²SCAN, even where the defect would sooner ionise. A site has no value where none of that sort was converged, and may have none where its search suggests a lower one, so those that have one needn't be typical. Nor has it one in a method in which the hop is shallow, with a filled level at its start or a counted saddle over the conduction edge or within 0.3 eV of it. Of a site's hops that end with the same sort of bonds among anions, only the lowest counts, and none does where a lower way was left unjoined. Two sites that lead to one form and hop count once. Each quantity is over the sites that have it in all the methods shown, if there are at least four, and a method that lacks over a fifth of its sites isn't shown. Any groups are by the metals about the defect's anion at the start.", "film's_making": "The film is modelled by 8 cubic, periodic and stoichiometric cells of 180 atoms, with no surface and no hydrogen of their own. A learned potential cooled each from a melt, at 10 K/ps from 1,900 to 700 K, at no pressure. r²SCAN relaxed the cells to zero pressure, though a cube keeps a shear stress of about 1 GPa, and aged them: it put a vacancy (neutral, and +2) or a proton at each O, or a hydride beside each metal atom, relaxed, undid that and relaxed again, and kept any form that was over 0.04 eV lower with no O–O or metal–metal bond. A wider search can still find lower ones. A sputtered or ALD film isn't made so, and its structure may differ.", "known_errors": {"hops": "At 14 sites of seven such defects in two compositions, r²SCAN's search was repeated with about twice the starts and paths. Two, of F and Cl in an O's place, found lower starts and hadn't ended. Of the others' 14 lowest barriers, eight stayed within 0.05 eV, and six fell, by 3 to 23%, so a lower hop is often missed. Converged again in cells four times as large, in r²SCAN at the lower cutoff, 13 barriers moved by 0.06 eV (root mean square; 4% of their mean), and one of them by about 20%. Another, which moves 26 atoms, didn't converge there. At the same structures, 94 r²SCAN barriers, none of them O₂'s, differed in VASP by 0.05 eV (root mean square; 4% of their mean), and the oxide ion's by 9%. Against the RPA at the same structures, 131 barriers of F, Cl, N₂ and the oxide ion differed by 8% in r²SCAN, 4% in HSE06, 5% in DD-PBE0 and 14% in HISS (root mean squares, over their mean of 1.3 eV). These defects' prefactors weren't tested, and nor was the harmonic approximation."}, "lab_check": {"hops": "We know of no measured barrier or rate that is surely this defect's, so these values are unchecked."}, "density_g/cm³": 5.82, "sites": "8 in 8 cells, each an O that was chosen at random, apart from its cell's others", "of_which_are_in_a_lower_form_of_their_cell,_to_which_the_defect_led,_and_needn't_be_typical": 1, "sites_at_which_a_hop_was_found,_by_charge": {"+1": 8}, "the barrier of the lowest hop found at charge +1 (Cl moves to another place), in eV": {"sites": 7, "mean": {"r²SCAN": 2.02, "HSE06": 2.08, "DD-PBE0": 2.12, "HISS": 2.25, "HSE06, relaxed": 2.08}, "standard_deviation": {"r²SCAN": 0.73, "HSE06": 0.8, "DD-PBE0": 0.84, "HISS": 0.99, "HSE06, relaxed": 0.8}, "least": {"r²SCAN": 1.17, "HSE06": 1.16, "DD-PBE0": 1.16, "HISS": 1.19, "HSE06, relaxed": 1.17}, "most": {"r²SCAN": 2.96, "HSE06": 3.22, "DD-PBE0": 3.35, "HISS": 3.84, "HSE06, relaxed": 3.23}}, "log10 of the rate per second of the lowest hop found at charge +1 (Cl moves to another place), at 100 °C": {"sites": 7, "mean": {"r²SCAN": -13.5, "HSE06": -14.3, "DD-PBE0": -14.8, "HISS": -16.7, "HSE06, relaxed": -14.2}, "standard_deviation": {"r²SCAN": 9.3, "HSE06": 10.2, "DD-PBE0": 10.7, "HISS": 12.8, "HSE06, relaxed": 10.2}}, "log10 of the rate per second of the lowest hop found at charge +1 (Cl moves to another place), at 250 °C": {"sites": 7, "mean": {"r²SCAN": -5.7, "HSE06": -6.3, "DD-PBE0": -6.6, "HISS": -8.0, "HSE06, relaxed": -6.2}, "standard_deviation": {"r²SCAN": 6.5, "HSE06": 7.2, "DD-PBE0": 7.6, "HISS": 9.0, "HSE06, relaxed": 7.2}}, "log10 of the rate per second of the lowest hop found at charge +1 (Cl moves to another place), at 400 °C": {"sites": 7, "mean": {"r²SCAN": -1.4, "HSE06": -1.8, "DD-PBE0": -2.1, "HISS": -3.1, "HSE06, relaxed": -1.8}, "standard_deviation": {"r²SCAN": 5.0, "HSE06": 5.5, "DD-PBE0": 5.8, "HISS": 6.9, "HSE06, relaxed": 5.5}}}